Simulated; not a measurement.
{"material": "P2₁3 CoSi(110) on Cc Cu₂GeSe₃(010)", "family": "metals on semiconductors and insulators", "design": {"substrate": "Cu2GeSe3", "film": "CoSi", "fit": 1}, "method": "One abrupt interface between two stoichiometric slabs in vacuum, at 0 K, with the film strained to the substrate. Indices are on the axes of each space group's standard setting. Each crystal was relaxed beforehand in r²SCAN+rVV10 in VASP. The learned potential PET-MAD ranked its faces and endings, and with D3 chose the arrangement, and but for magnetic metals and some other magnets set the film's thinning and inner displacements and each slab's far face, which DFT holds as they are. r²SCAN+rVV10 in our DFT code (PAW, 480 eV, dipole correction) relaxed up to 6 Å on each side of the interface, and the same atoms of each slab alone, for up to three pairs of endings. The values are those of the pair with the highest work of separation less the cost of its two cuts, which is the potential's less what the bare slabs gain in DFT. Band edges are those of the unstrained bulk crystals in HSE06, plus any spin–orbit shift from r²SCAN in VASP, lined up by the atoms' potentials in each slab's middle, and followed to the interface along any field there.", "check_against_measurements": {"summary": "The barriers were compared with published measurements on 249 pairs, whatever face was measured and with a pair's two barriers related by its measured gap, and were 0.45 eV off for electrons and 0.53 for holes (root mean square), with the largest misses on wide gaps. Their differences between two substrates under one metal beat predicting none, though for electrons only narrowly without the gaps of over 5 eV, but those between two metals on one substrate didn't: they were 0.44 eV off against 0.38, though 70% of those measured at 0.2 eV or more had the right sign. The works were compared with those of 62 pairs, mostly from liquid drops on ceramics or glass and then raised by 28% (the median by which the solid metals' calculated surface energies exceed their liquids' measured surface tensions), and were 0.76 J/m² too high on average, most of all on nitrides, SiC and diamond, and their differences were worse than predicting none (1.04 against 0.54 J/m²). The dipole is unchecked. Where two metals' barriers were calculated to differ by 0.65 eV or more, the measured difference was typically a third of that, so a ranking of metals is the calculation's, and may not hold in real contacts. The 25 electron barriers that were calculated at 0.6 eV or less, with 1.5 eV or more for holes, were 0.5 eV too low on average. About a fifth of the library was added after this comparison: most of its magnets, ordered alloys and semimetals, every crystal of over 24 atoms, and those with Pr, Nd or a noble gas. Eleven electron barriers with those metals, seven of them Cr's, were then 0.77 eV off, or 0.43 without Cr on BN, which was 2.2 eV too low. Three more were stopped unfinished.", "properties": {"electron barrier": {"bar": "missed, with an error in a change of substrate of 0.63 eV, against a bar of 0.40 and 1.31 for predicting no change", "least_change_taken_as_resolved": "0.65 eV"}, "hole barrier": {"bar": "missed, with an error in a change of substrate of 0.80 eV, against a bar of 0.40 and 1.71 for predicting no change", "least_change_taken_as_resolved": "0.8 eV"}}, "failed": {"a barrier's change between two metals on one substrate": "an error of 0.44 eV, against a bar of 0.40 and 0.38 for predicting no change", "work of separation": "an error in a change of 1.04 J/m², against a bar of 0.45 and 0.54 for predicting no change"}}, "known_limit": "Against measurements of liquid metals on crystals with a gap, this method's works of separation did worse than predicting no change. They are those of ideal, clean faces, and can be many times the measured ones, above all on diamond, SiC and nitrides. Our DFT code often warns that a k-mesh, which is shifted off Γ, lacks the crystal's symmetry. For 107 bulk crystals with that warning, the HSE06 gaps were within 0.1 eV of VASP's. Its effect on the slabs is untested.", "warnings": ["Nothing tests how far the two crystals would react in time, or whether this interface could be grown. Other faces, endings or oxygen contents can give very different values."], "caution": "Some of these results are doubtful; see the notes after them.", "substrate": {"formula": "Cu2GeSe3", "space_group": "Cc", "lattice_lengths_A": [6.754, 11.783, 6.797], "face": "(010)", "cells_in_the_ending": 1, "outer_planes_before_relaxing": "CuGeSe₂, Cu₂Se₂ at 1.9 Å", "on_the_relaxed_bare_face": "each element's outermost atom lies at a depth of 0.0 Å for Se, 0.8 Å for Ge and 0.8 Å for Cu", "hse06_gap_eV": 0.48, "r2scan_rvv10_gap_without_spin_orbit_coupling_eV": 0.08, "spin_orbit_coupling_included": true, "bare_ionisation_energy_eV": 5.32, "bare_electron_affinity_eV": 4.84}, "film": {"formula": "CoSi", "space_group": "P2_13", "lattice_lengths_A": [4.376, 4.376, 4.376], "face": "(110)", "cells_in_the_ending": 1, "outer_planes_before_relaxing": "Si, CoSi at 0.6 Å, Co₂ at 1.4 Å, CoSi at 2.1 Å", "on_the_relaxed_bare_face": "each element's outermost atom lies at a depth of 0.0 Å for Si and 0.6 Å for Co", "note": "The lattice lengths are the unstrained crystal's, and the bare levels the strained film's.", "bare_work_function_eV": 5.18}, "fit": "3 cells of CoSi(110) on 2 of Cu₂GeSe₃(010), with [1-11] along [101], in 86.7 Å² and 192 atoms; the film is strained by +3.8% and +2.9% in the plane and −1.9% along its normal", "values": {"electron_barrier_eV": -0.02, "hole_barrier_eV": 0.5, "work_of_separation_J_per_m2": 1.35, "shortest_distance_across_A": 2.25, "interface_dipole_eV": 0.36}, "standard_errors": {"electron_barrier_eV": 0.2, "hole_barrier_eV": 0.2, "interface_dipole_eV": 0.2}, "definitions": {"electron_barrier_eV": "The substrate's conduction edge less the Fermi level.", "hole_barrier_eV": "The Fermi level less the substrate's valence edge.", "work_of_separation_J_per_m2": "The energy to part the interface into two relaxed slabs, with the film still strained.", "shortest_distance_across_A": "The shortest distance between an atom of the substrate and one of the film.", "interface_dipole_eV": "How far joining raises the film's levels against the substrate's, from where a common vacuum level puts them.", "standard_errors": "Rough allowances for tied endings, a field in a slab, charge in r²SCAN's bands or a semimetal's gap on the k-mesh. They aren't statistical, and leave out the method's own error."}, "search": ["the learned potential PET-MAD, with D3's dispersion, relaxed 32 placings, and has a work of separation of 1.49 J/m² for this one", "Cu₂GeSe₃ ends, before relaxing and in one cell of its face, in CuGeSe₂, Cu₂Se₂ at 1.9 Å", "CoSi ends, before relaxing and in one cell of its face, in Si, CoSi at 0.6 Å, Co₂ at 1.4 Å, CoSi at 2.1 Å", "CoSi is chiral, and the search may have laid it in either hand"], "other_endings": [], "bonding": "shortest distance across 2.25 Å (Si–Cu, the film's atom first); contacts within 1.17 times their covalent radii and 0.7 Å of both atoms' shortest: Si–Cu 3.5 per nm² at 2.25–2.61 Å, Si–Se 3.5 per nm² at 2.32–2.43 Å, Co–Ge 1.2 per nm² at 2.38 Å, Co–Se 3.5 per nm² at 2.41–2.66 Å, Co–Cu 3.5 per nm² at 2.42–2.72 Å, Si–Ge 1.2 per nm² at 2.43 Å", "structure": {"cell_A": [[-4.526, 6.421, 0.0], [-8.983, -6.421, 0.0], [0.0, 0.0, 48.0]], "symbols": "Se Se Cu Ge Cu Se Se Cu Ge Cu Se Se Se Se Cu Ge Cu Se Se Cu Ge Cu Se Se Se Se Cu Ge Cu Se Se Cu Ge Cu Se Se Se Se Cu Ge Cu Se Se Cu Ge Cu Se Se Se Se Cu Ge Cu Se Se Cu Ge Cu Se Se Se Se Cu Ge Cu Se Se Cu Ge Cu Se Se Se Se Cu Ge Cu Se Se Cu Ge Cu Se Se Se Se Cu Ge Cu Se Se Cu Ge Cu Se Se Si Co Si Co Co Co Si Si Si Co Si Co Co Co Si Si Si Co Si Co Co Co Si Si Si Co Si Co Co Co Si Si Si Co Si Co Co Co Si Si Si Co Si Co Co Co Si Si Si Co Si Co Co Co Si Si Si Co Si Co Co Co Si Si Si Co Si Co Co Co Si Si Si Co Si Co Co Co Si Si Si Co Si Co Co Co Si Si Si Co Si Co Co Co Si Si", "substrate_atoms": 96, "positions_from_the_learned_potential_A": [[-4.69, 3.98, 6.61], [-2.41, 0.84, 6.51], [-0.51, -0.23, 7.41], [-2.7, 3.0, 7.28], [-3.35, 0.12, 8.61], [-10.21, -2.31, 8.72], [-5.67, 0.87, 8.75], [-7.95, -3.13, 8.68], [-9.09, -6.27, 10.65], [-2.28, 3.2, 10.68], [-4.57, 4.08, 10.68], [-2.38, 0.82, 10.69], [-10.27, -2.38, 12.68], [-5.66, 0.86, 12.68], [-3.39, 0.0, 12.69], [-8.0, -3.07, 12.71], [-0.09, 0.03, 14.6], [-4.59, 4.08, 14.62], [-2.32, 0.86, 14.64], [-2.35, 3.24, 14.66], [-3.51, 0.14, 16.55], [-7.88, -3.21, 16.57], [-10.15, -2.35, 16.58], [-5.77, 0.83, 16.58], [-4.66, 4.04, 18.57], [-2.28, 0.86, 18.57], [-0.01, 0.0, 18.58], [-2.39, 3.35, 18.6], [-3.46, 0.03, 20.49], [-10.19, -2.35, 20.52], [-5.7, 0.86, 20.53], [-7.96, -3.18, 20.56], [-0.13, 0.14, 22.45], [-2.28, 3.21, 22.46], [-4.55, 4.07, 22.47], [-2.4, 0.83, 22.47], [-10.26, -2.36, 24.42], [-5.62, 0.89, 24.42], [-3.34, 0.06, 24.54], [-8.02, -3.12, 24.45], [-0.11, -0.03, 26.57], [-4.64, 4.01, 26.6], [-2.29, 0.85, 26.51], [-2.47, 3.16, 26.26], [-3.38, 0.26, 28.62], [-7.98, -3.12, 28.22], [-10.15, -2.19, 28.05], [-5.76, 0.72, 28.08], [-6.92, -2.44, 6.61], [-9.17, 0.84, 6.51], [-7.26, -0.23, 7.41], [-4.93, -3.42, 7.28], [-10.11, 0.12, 8.61], [-3.46, -2.31, 8.72], [-7.9, -5.55, 8.75], [-5.72, 3.29, 8.68], [-6.86, 0.15, 10.65], [-4.51, -3.22, 10.68], [-6.8, -2.35, 10.68], [-9.14, 0.82, 10.69], [-3.51, -2.38, 12.68], [-7.89, -5.56, 12.68], [-10.15, 0.0, 12.69], [-5.77, 3.35, 12.71], [-6.84, 0.03, 14.6], [-6.81, -2.35, 14.62], [-9.08, 0.86, 14.64], [-4.58, -3.18, 14.66], [-10.26, 0.14, 16.55], [-5.65, 3.21, 16.57], [-3.4, -2.35, 16.58], [-8.0, -5.6, 16.58], [-6.89, -2.38, 18.57], [-9.04, 0.86, 18.57], [-6.77, 0.0, 18.58], [-4.62, -3.07, 18.6], [-10.22, 0.03, 20.49], [-3.44, -2.35, 20.52], [-7.93, -5.56, 20.53], [-5.73, 3.24, 20.56], [-6.88, 0.14, 22.45], [-4.51, -3.21, 22.46], [-6.78, -2.35, 22.47], [-9.15, 0.83, 22.47], [-3.45, -2.32, 24.41], [-7.96, -5.62, 24.54], [-10.23, 0.01, 24.42], [-5.72, 3.38, 24.56], [-6.96, 0.0, 26.17], [-6.81, -2.34, 26.33], [-9.1, 0.96, 26.28], [-4.56, -3.13, 26.3], [-10.21, 0.29, 28.25], [-4.74, 2.76, 28.88], [-3.65, -2.19, 28.34], [-8.04, -5.51, 28.51], [-9.0, 2.11, 41.49], [-2.27, 1.54, 40.92], [-3.54, -0.39, 40.9], [-5.75, -0.91, 40.3], [-8.09, 3.82, 40.15], [-4.51, 1.31, 39.39], [-5.85, -3.13, 39.67], [-2.17, 0.62, 38.9], [-4.43, -1.01, 38.54], [-6.78, 4.73, 37.97], [-8.11, 2.84, 37.98], [-10.3, 2.22, 37.32], [-3.54, 0.63, 37.08], [-4.5, -1.9, 36.45], [-5.84, 0.02, 36.47], [-6.69, 3.81, 35.91], [-8.94, 2.23, 35.52], [-2.26, 1.53, 34.96], [-3.58, -0.4, 34.95], [-5.79, -1.0, 34.33], [-8.04, 3.83, 34.1], [-4.49, 1.28, 33.45], [-5.84, -3.2, 33.47], [-2.19, 0.61, 32.87], [-4.42, -0.98, 32.52], [-6.78, 4.74, 32.0], [-8.12, 2.79, 31.81], [-10.32, 2.25, 31.38], [-3.51, 0.57, 31.01], [-4.61, -1.89, 30.51], [-5.87, 0.05, 30.39], [-6.58, 3.84, 29.96], [-8.98, -4.31, 41.49], [-6.78, 1.54, 40.92], [-8.04, -0.39, 40.9], [-10.25, -0.91, 40.3], [-8.06, -2.61, 40.15], [-9.01, 1.31, 39.39], [-10.35, -3.13, 39.67], [-6.68, 0.62, 38.9], [-8.93, -1.01, 38.54], [-6.76, -1.69, 37.97], [-8.09, -3.58, 37.98], [-10.28, -4.2, 37.32], [-8.04, 0.63, 37.08], [-9.0, -1.9, 36.45], [-10.35, 0.02, 36.47], [-6.67, -2.61, 35.91], [-8.91, -4.19, 35.52], [-6.76, 1.53, 34.97], [-8.1, -0.39, 34.94], [-10.29, -1.0, 34.3], [-8.04, -2.59, 34.09], [-9.02, 1.32, 33.48], [-10.34, -3.2, 33.43], [-6.67, 0.63, 32.9], [-8.91, -1.03, 32.49], [-6.76, -1.69, 32.0], [-8.13, -3.64, 31.79], [-10.37, -4.21, 31.31], [-7.99, 0.59, 31.16], [-8.98, -1.97, 30.42], [-10.18, 0.09, 30.63], [-6.67, -2.59, 29.97], [-4.5, 2.11, 41.49], [-11.28, 1.54, 40.92], [-12.54, -0.39, 40.9], [-5.77, 5.51, 40.3], [-3.58, 3.82, 40.15], [-8.99, -5.11, 39.39], [-5.87, 3.29, 39.67], [-11.18, 0.62, 38.9], [-4.45, 5.42, 38.54], [-11.26, -1.69, 37.97], [-3.61, 2.84, 37.98], [-5.8, 2.22, 37.32], [-12.54, 0.63, 37.08], [-4.52, 4.52, 36.45], [-1.34, 0.02, 36.47], [-11.17, -2.61, 35.91], [-4.43, 2.23, 35.52], [-11.28, 1.52, 34.97], [-12.59, -0.4, 34.95], [-5.8, 5.41, 34.32], [-3.54, 3.83, 34.09], [-8.97, -5.12, 33.42], [-5.87, 3.21, 33.46], [-11.22, 0.65, 32.88], [-4.4, 5.46, 32.53], [-11.23, -1.66, 31.93], [-3.63, 2.76, 31.9], [-5.82, 2.22, 31.32], [-12.52, 0.59, 30.98], [-4.53, 4.5, 30.55], [-1.29, 0.0, 30.54], [-11.45, -2.74, 29.93]], "relaxed_positions_A": [[-4.69, 3.98, 6.61], [-2.41, 0.84, 6.51], [-0.51, -0.23, 7.41], [-2.7, 3.0, 7.28], [-3.35, 0.12, 8.61], [-10.21, -2.31, 8.72], [-5.67, 0.87, 8.75], [-7.95, -3.13, 8.68], [-9.09, -6.27, 10.65], [-2.28, 3.2, 10.68], [-4.57, 4.08, 10.68], [-2.38, 0.82, 10.69], [-10.27, -2.38, 12.68], [-5.66, 0.86, 12.68], [-3.39, 0.0, 12.69], [-8.0, -3.07, 12.71], [-0.09, 0.03, 14.6], [-4.59, 4.08, 14.62], [-2.32, 0.86, 14.64], [-2.35, 3.24, 14.66], [-3.51, 0.14, 16.55], [-7.88, -3.21, 16.57], [-10.15, -2.35, 16.58], [-5.77, 0.83, 16.58], [-4.66, 4.04, 18.57], [-2.28, 0.86, 18.57], [-0.01, 0.0, 18.58], [-2.39, 3.35, 18.6], [-3.46, 0.03, 20.49], [-10.19, -2.35, 20.52], [-5.7, 0.86, 20.53], [-7.96, -3.18, 20.56], [-0.13, 0.14, 22.45], [-2.28, 3.21, 22.46], [-4.55, 4.07, 22.47], [-2.4, 0.83, 22.47], [-10.28, -2.36, 24.43], [-5.61, 0.89, 24.41], [-3.33, 0.08, 24.56], [-8.02, -3.12, 24.46], [-0.1, -0.04, 26.57], [-4.66, 4.01, 26.61], [-2.3, 0.85, 26.55], [-2.49, 3.15, 26.25], [-3.42, 0.21, 28.63], [-7.98, -3.07, 28.23], [-10.16, -2.18, 28.04], [-5.77, 0.75, 28.07], [-6.92, -2.44, 6.61], [-9.17, 0.84, 6.51], [-7.26, -0.23, 7.41], [-4.93, -3.42, 7.28], [-10.11, 0.12, 8.61], [-3.46, -2.31, 8.72], [-7.9, -5.55, 8.75], [-5.72, 3.29, 8.68], [-6.86, 0.15, 10.65], [-4.51, -3.22, 10.68], [-6.8, -2.35, 10.68], [-9.14, 0.82, 10.69], [-3.51, -2.38, 12.68], [-7.89, -5.56, 12.68], [-10.15, 0.0, 12.69], [-5.77, 3.35, 12.71], [-6.84, 0.03, 14.6], [-6.81, -2.35, 14.62], [-9.08, 0.86, 14.64], [-4.58, -3.18, 14.66], [-10.26, 0.14, 16.55], [-5.65, 3.21, 16.57], [-3.4, -2.35, 16.58], [-8.0, -5.6, 16.58], [-6.89, -2.38, 18.57], [-9.04, 0.86, 18.57], [-6.77, 0.0, 18.58], [-4.62, -3.07, 18.6], [-10.22, 0.03, 20.49], [-3.44, -2.35, 20.52], [-7.93, -5.56, 20.53], [-5.73, 3.24, 20.56], [-6.88, 0.14, 22.45], [-4.51, -3.21, 22.46], [-6.78, -2.35, 22.47], [-9.15, 0.83, 22.47], [-3.45, -2.29, 24.39], [-7.96, -5.62, 24.54], [-10.24, 0.01, 24.42], [-5.73, 3.4, 24.56], [-6.93, 0.0, 26.15], [-6.78, -2.34, 26.33], [-9.08, 0.96, 26.26], [-4.54, -3.12, 26.28], [-10.21, 0.3, 28.24], [-4.64, 2.7, 28.97], [-3.62, -2.25, 28.36], [-8.02, -5.46, 28.47], [-9.01, 2.1, 41.52], [-2.29, 1.53, 40.96], [-3.55, -0.4, 40.94], [-5.76, -0.92, 40.34], [-8.1, 3.8, 40.18], [-4.52, 1.3, 39.43], [-5.86, -3.15, 39.7], [-2.18, 0.61, 38.94], [-4.44, -1.02, 38.57], [-6.79, 4.72, 38.01], [-8.12, 2.83, 38.02], [-10.31, 2.21, 37.36], [-3.55, 0.62, 37.12], [-4.51, -1.91, 36.48], [-5.86, 0.01, 36.51], [-6.71, 3.8, 35.95], [-8.95, 2.22, 35.56], [-2.27, 1.54, 34.99], [-3.59, -0.41, 34.98], [-5.8, -1.01, 34.37], [-8.05, 3.83, 34.12], [-4.5, 1.27, 33.46], [-5.84, -3.2, 33.51], [-2.21, 0.6, 32.9], [-4.43, -0.98, 32.55], [-6.8, 4.74, 32.02], [-8.13, 2.78, 31.86], [-10.33, 2.24, 31.41], [-3.52, 0.53, 30.98], [-4.62, -1.87, 30.53], [-5.89, 0.06, 30.4], [-6.55, 3.8, 30.0], [-8.99, -4.33, 41.52], [-6.79, 1.53, 40.96], [-8.05, -0.4, 40.94], [-10.27, -0.92, 40.34], [-8.08, -2.62, 40.18], [-9.02, 1.3, 39.43], [-10.37, -3.15, 39.7], [-6.69, 0.61, 38.94], [-8.94, -1.02, 38.57], [-6.77, -1.7, 38.01], [-8.1, -3.59, 38.02], [-10.29, -4.21, 37.36], [-8.05, 0.62, 37.12], [-9.02, -1.91, 36.48], [-10.36, 0.01, 36.51], [-6.68, -2.62, 35.95], [-8.93, -4.2, 35.56], [-6.77, 1.54, 35.01], [-8.11, -0.41, 34.97], [-10.32, -1.01, 34.33], [-8.05, -2.6, 34.1], [-9.03, 1.29, 33.5], [-10.35, -3.21, 33.46], [-6.69, 0.62, 32.95], [-8.92, -1.04, 32.52], [-6.77, -1.69, 32.03], [-8.15, -3.66, 31.81], [-10.39, -4.23, 31.32], [-7.99, 0.58, 31.18], [-9.0, -2.0, 30.43], [-10.17, 0.1, 30.65], [-6.67, -2.62, 30.0], [-4.51, 2.1, 41.52], [-11.29, 1.53, 40.96], [-12.56, -0.4, 40.94], [-5.79, 5.5, 40.34], [-3.6, 3.8, 40.18], [-9.0, -5.12, 39.43], [-5.89, 3.28, 39.7], [-11.19, 0.61, 38.94], [-4.46, 5.4, 38.57], [-11.27, -1.7, 38.01], [-3.62, 2.83, 38.02], [-5.81, 2.21, 37.36], [-12.55, 0.62, 37.12], [-4.54, 4.51, 36.48], [-1.35, 0.01, 36.51], [-11.19, -2.62, 35.95], [-4.45, 2.22, 35.56], [-11.29, 1.54, 35.0], [-12.6, -0.41, 34.98], [-5.82, 5.4, 34.35], [-3.54, 3.82, 34.11], [-8.99, -5.14, 33.43], [-5.86, 3.2, 33.49], [-11.22, 0.64, 32.91], [-4.39, 5.46, 32.57], [-11.23, -1.66, 31.94], [-3.64, 2.73, 31.92], [-5.84, 2.18, 31.35], [-12.5, 0.58, 30.98], [-4.52, 4.5, 30.58], [-1.27, -0.01, 30.59], [-11.42, -2.73, 29.95]], "largest_force_eV_per_A": 0.059}, "notes_on_the_results": {"warnings": ["The Fermi level has reached r²SCAN's own conduction band, whose carriers hold it back, so the barriers are less sure. The edges are read just behind the relaxed atoms.", "A negative barrier's size isn't reliable, since the edges were corrected after the charge had settled, and the k-mesh misses the band's extremum. It means that there is little or no barrier, and that the other is about the gap.", "The joined cell has rearranged, moving an atom of Cu in Cu₂GeSe₃ by 1.3 Å, and another search could end elsewhere."]}, "run_times": ["structure search with the learned potential PET-MAD and D3 (192 atoms): 437 s on 16 vCPUs (AMD EPYC).", "r²SCAN+rVV10 potentials and edges of a bulk crystal in our DFT code (12 atoms): 21 s on 16 vCPUs (AMD EPYC).", "HSE06 band edges of a bulk crystal in our DFT code (12 atoms): 28 s on 16 vCPUs (AMD EPYC).", "r²SCAN+rVV10 relaxation of a slab in our DFT code, 3 runs (96 to 192 atoms): 83 to 1,237 s each on 16 vCPUs (AMD EPYC, Intel Xeon).", "r²SCAN+rVV10 single point of a slab in our DFT code (192 atoms): 408 s on 60 vCPUs (AMD EPYC).", "r²SCAN+rVV10 single point of a slab in our DFT code, 2 runs (96 atoms): 101 to 261 s each on 16 vCPUs (AMD EPYC)."]}